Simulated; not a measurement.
{"property": "energy of slip along a plane", "host": "Cu3Au", "host_structure": "L1₂", "slip": "slip by 1/2[1 -1 0] on (1 1 1)", "condition": "−3% of normal strain", "series": ["The slip by 1/2[1 -1 0] on (1 1 1) in L1₂ Cu3Au, by normal strain"], "definition": "It's the generalised stacking-fault energy: the excess over the perfect crystal, for each unit of area, as the crystal above a plane slips on that below. Its highest value is the unstable fault energy, and isn't a dislocation's Peierls barrier. On the straight path the atoms and the cell relax only along the normal. On the free path they also relax sideways, at right angles to the vector. No atom relaxes along the vector, and the plane keeps its smallest cell, so a lower route may exist. Where the plane has unlike gaps between its layers of atoms, the curve is for one of them, which the structure shows. The strain lies along the normal, with the plane's lattice held. Every functional's energy is at r²SCAN's constant normal stress, and counts the work done against that, which is most of the strain's effect, so their agreement on it says little.", "method": "r²SCAN, with plane waves and PAW, in a leaning periodic cell of 44 atoms with no vacuum, and one slip plane in its 23 Å. The learned potential PET-MAD mapped 99 shifts, up to 0.9 Å to either side of the straight path, in the unstrained neutral crystal. Its lowest route gave the free path's starts. The plane waves faded out smoothly about a cutoff of 450 eV, with Gaussian smearing of 0.2 eV, and energies are taken to zero width. It was relaxed on 6×6×1 k-points, and its energy is on 11×11×2. The DFT code's search for lower electronic states ran on each final structure, on the coarser mesh, and included magnetic ones. PBEsol, RPBE and LDA repeated the highest points and the end as single points on r²SCAN's structures, at 360, 360 and 360 eV. The structures were scaled by 0.994 for PBEsol, 1.024 for RPBE and 0.983 for LDA, which brings the pure host to that functional's own volume. There is no spin–orbit coupling, and no vibration or temperature. Neighbours are listed out to 3.22 Å, or to 1.22 times the nearest one's distance if that is more.", "known_errors": "The energy of slip hasn't been checked against measurements. Cells half as long again moved six curves' tops by 0.3% on average. A search on a wider grid, with about four times the points, found no lower unbroken path for any of 20 curves drawn at random. The effect of strain or of carriers hasn't been checked against measurements.", "geometry_r2SCAN": {"vector_in_the_printed_cells_ang": [-1.32, 2.286, 0.0], "its_length_ang": 2.64, "gap_between_the_atomic_planes_ang": 2.091}, "straight_path": {"highest_energy_mJ_per_m2": {"r2SCAN": 692, "PBEsol": 725, "RPBE": 610, "LDA": 752}, "agreement": "The methods agree on the sign. They span 142, or 20% of their mean size.", "its_share_of_the_vector": 0.53, "steepest_slope_r2SCAN_GPa": 8.13, "curve_r2SCAN": {"share_of_the_vector": [0.1, 0.2, 0.3, 0.4, 0.5, 0.53, 0.6, 0.7, 0.8, 0.9, 1.0], "energy_mJ_per_m2": [80.8, 273, 477, 624, 689, 692, 669, 569, 409, 244, 170], "restoring_stress_GPa": [5.83, 8.13, 6.92, 4.07, 0.81, -0.17, -2.38, -5.16, -6.68, -5.18, 0.0], "expansion_along_the_normal_ang": [0.02, 0.08, 0.14, 0.19, 0.21, 0.22, 0.21, 0.18, 0.13, 0.08, 0.06], "shortest_distance_across_the_plane_ang": ["Cu–Cu 2.46", "Cu–Cu 2.40", "Cu–Cu 2.38", "Cu–Cu 2.37", "Cu–Cu 2.37", "Cu–Cu 2.37", "Cu–Cu 2.37", "Cu–Cu 2.37", "Cu–Cu 2.39", "Cu–Cu 2.43", "Cu–Cu 2.51"]}, "at_the_highest_point_r2SCAN": {"on_the_coarser_mesh_mJ_per_m2": 667, "nearest_inequivalent_atoms": [{"element": "Cu", "height_ang": -1.17, "neighbours_ang": "1 Cu at 2.370, 2 Cu at 2.599, 1 Au at 2.618, 2 Au at 2.640, 4 Cu at 2.641, 1 Cu at 2.984, 1 Cu at 3.123", "bader_charge_e": 0.15}, {"element": "Cu", "height_ang": -1.17, "neighbours_ang": "1 Cu at 2.370, 1 Cu at 2.600, 1 Cu at 2.611, 1 Au at 2.620, 2 Au at 2.640, 4 Cu at 2.641, 1 Cu at 2.980, 1 Au at 3.052", "bader_charge_e": 0.16}, {"element": "Au", "height_ang": -1.17, "neighbours_ang": "1 Cu at 2.461, 2 Cu at 2.599, 1 Cu at 2.609, 6 Cu at 2.641, 1 Au at 2.984, 1 Cu at 3.052", "bader_charge_e": -0.53}, {"element": "Cu", "height_ang": 1.07, "neighbours_ang": "1 Cu at 2.370, 1 Cu at 2.600, 1 Cu at 2.611, 1 Au at 2.620, 2 Au at 2.640, 4 Cu at 2.641, 1 Cu at 2.980, 1 Au at 3.052", "bader_charge_e": 0.16}, {"element": "Cu", "height_ang": 1.08, "neighbours_ang": "1 Cu at 2.370, 2 Cu at 2.599, 1 Au at 2.618, 2 Au at 2.640, 4 Cu at 2.641, 1 Cu at 2.984, 1 Cu at 3.123", "bader_charge_e": 0.15}, {"element": "Au", "height_ang": 1.08, "neighbours_ang": "1 Cu at 2.461, 2 Cu at 2.599, 1 Cu at 2.609, 6 Cu at 2.641, 1 Au at 2.984, 1 Cu at 3.052", "bader_charge_e": -0.53}], "cell_ang": [[5.281, 0.0, 0.0], [2.64, 4.573, 0.0], [1.941, -0.312, 23.218]], "atoms_ang": ["Cu 3.960 3.811 1.018", "Cu 5.281 1.524 1.018", "Cu 6.601 3.811 1.019", "Au 2.640 1.524 1.019", "Cu 3.960 0.762 3.112", "Cu 2.640 3.049 3.112", "Cu 1.320 0.762 3.113", "Au 5.281 3.049 3.110", "Cu 6.601 2.287 5.202", "Cu 2.640 0.000 5.203", "Cu 3.960 2.287 5.203", "Au 5.281 0.000 5.207", "Cu 3.960 3.811 7.308", "Cu 5.281 1.524 7.295", "Cu 6.601 3.811 7.304", "Au 2.640 1.524 7.284", "Cu 3.960 0.762 9.318", "Cu 2.640 3.049 9.412", "Cu 1.320 0.762 9.415", "Au 5.281 3.049 9.412", "Cu 5.901 3.498 11.751", "Cu 1.941 1.212 11.657", "Cu 3.261 3.498 11.655", "Au 4.581 1.212 11.657", "Cu 5.901 0.450 13.761", "Cu 4.581 2.736 13.774", "Cu 3.261 0.450 13.765", "Au 7.221 2.736 13.785", "Cu 3.261 1.974 15.867", "Cu 7.221 4.261 15.866", "Cu 5.901 1.974 15.866", "Au 4.581 4.261 15.862", "Cu 5.901 3.498 17.957", "Cu 7.221 1.212 17.958", "Cu 8.541 3.498 17.957", "Au 4.581 1.212 17.959", "Cu 5.901 0.450 20.051", "Cu 4.581 2.736 20.051", "Cu 3.261 0.450 20.050", "Au 7.221 2.736 20.050", "Cu 3.261 1.974 22.144", "Cu 7.221 4.261 22.144", "Cu 5.901 1.974 22.144", "Au 4.581 4.261 22.144"]}}, "free_path": {"highest_energy_mJ_per_m2": {"r2SCAN": 376, "PBEsol": 382, "RPBE": 319, "LDA": 405}, "agreement": "The methods agree on the sign. They span 86, or 23% of their mean size.", "its_share_of_the_vector": 0.73, "curve_r2SCAN": {"share_of_the_vector": [0.1, 0.2, 0.3, 0.4, 0.5, 0.6, 0.7, 0.73, 0.8, 0.9, 1.0], "energy_mJ_per_m2": [73.3, 199, 253, 223, 206, 290, 371, 376, 343, 221, 143], "restoring_stress_GPa": [4.8, 3.84, 0.13, -1.8, 1.27, 3.95, 0.9, -0.56, -3.74, -5.12, 0.0], "expansion_along_the_normal_ang": [0.02, 0.06, 0.07, 0.05, 0.04, 0.07, 0.1, 0.11, 0.1, 0.07, 0.05], "move_to_the_side_ang": [-0.07, -0.25, -0.45, -0.62, -0.7, -0.61, -0.41, -0.35, -0.2, -0.03, 0.05], "shortest_distance_across_the_plane_ang": ["Cu–Cu 2.49", "Cu–Cu 2.48", "Cu–Cu 2.50", "Cu–Cu 2.49", "Cu–Cu 2.54", "Cu–Cu 2.47", "Cu–Cu 2.47", "Cu–Cu 2.46", "Cu–Cu 2.44", "Cu–Cu 2.45", "Cu–Cu 2.50"]}, "at_the_highest_point_r2SCAN": {"on_the_coarser_mesh_mJ_per_m2": 340, "nearest_inequivalent_atoms": [{"element": "Au", "height_ang": -1.12, "neighbours_ang": "1 Cu at 2.542, 1 Cu at 2.549, 2 Cu at 2.567, 1 Cu at 2.604, 1 Cu at 2.627, 2 Cu at 2.643, 1 Cu at 2.658, 1 Cu at 2.678, 1 Au at 2.703, 1 Cu at 3.146, 1 Cu at 3.161", "bader_charge_e": -0.51}, {"element": "Cu", "height_ang": -1.06, "neighbours_ang": "1 Au at 2.548, 1 Cu at 2.570, 1 Au at 2.580, 1 Cu at 2.588, 2 Cu at 2.595, 1 Au at 2.604, 2 Cu at 2.641, 1 Au at 2.678, 1 Cu at 2.686, 1 Cu at 3.107, 1 Cu at 3.178", "bader_charge_e": 0.2}, {"element": "Cu", "height_ang": -1.03, "neighbours_ang": "1 Cu at 2.463, 1 Cu at 2.472, 1 Cu at 2.574, 1 Cu at 2.595, 2 Cu at 2.609, 1 Au at 2.625, 2 Au at 2.643, 1 Cu at 2.686, 1 Cu at 2.708, 1 Au at 3.146, 1 Cu at 3.178", "bader_charge_e": 0.14}, {"element": "Cu", "height_ang": -1.01, "neighbours_ang": "1 Cu at 2.463, 1 Cu at 2.510, 1 Cu at 2.574, 1 Cu at 2.615, 2 Au at 2.627, 1 Cu at 2.636, 2 Cu at 2.641, 1 Au at 2.658, 1 Cu at 2.708, 1 Cu at 3.107, 1 Au at 3.160", "bader_charge_e": 0.14}, {"element": "Cu", "height_ang": 1.07, "neighbours_ang": "1 Cu at 2.463, 1 Cu at 2.510, 1 Cu at 2.573, 1 Cu at 2.614, 2 Au at 2.627, 1 Cu at 2.635, 2 Cu at 2.641, 1 Au at 2.658, 1 Cu at 2.708, 1 Cu at 3.107, 1 Au at 3.161", "bader_charge_e": 0.14}, {"element": "Cu", "height_ang": 1.09, "neighbours_ang": "1 Cu at 2.463, 1 Cu at 2.472, 1 Cu at 2.573, 1 Cu at 2.595, 2 Cu at 2.609, 1 Au at 2.625, 2 Au at 2.643, 1 Cu at 2.686, 1 Cu at 2.708, 1 Au at 3.146, 1 Cu at 3.178", "bader_charge_e": 0.14}], "cell_ang": [[5.281, 0.0, 0.0], [2.64, 4.573, 0.0], [1.979, 0.319, 23.109]], "atoms_ang": ["Cu 3.958 3.810 0.995", "Cu 5.279 1.523 0.995", "Cu 6.598 3.809 0.995", "Au 2.638 1.523 0.992", "Cu 3.956 0.760 3.085", "Cu 2.636 3.046 3.085", "Cu 1.322 0.763 3.087", "Au 5.276 3.046 3.091", "Cu 6.599 2.285 5.186", "Cu 5.278 4.572 5.185", "Cu 3.951 2.281 5.186", "Au 7.920 4.573 5.170", "Cu 3.947 3.803 7.268", "Cu 5.271 1.519 7.265", "Cu 6.621 3.823 7.267", "Au 2.626 1.516 7.291", "Cu 3.957 0.760 9.369", "Cu 2.658 3.059 9.419", "Cu 1.271 0.734 9.399", "Au 5.314 3.068 9.313", "Cu 5.941 4.131 11.543", "Cu 1.959 1.832 11.493", "Cu 3.346 4.158 11.513", "Au 4.583 1.823 11.598", "Cu 5.951 1.088 13.643", "Cu 4.627 3.373 13.646", "Cu 3.276 1.068 13.644", "Au 7.272 3.375 13.620", "Cu 3.299 2.606 15.725", "Cu 4.619 0.319 15.726", "Cu 5.947 2.610 15.725", "Au 1.977 0.318 15.741", "Cu 5.941 4.131 17.826", "Cu 7.261 1.845 17.826", "Cu 8.575 4.128 17.824", "Au 4.622 1.845 17.820", "Cu 5.939 1.081 19.916", "Cu 4.619 3.368 19.916", "Cu 3.300 1.082 19.916", "Au 7.259 3.368 19.919", "Cu 3.298 2.605 22.010", "Cu 4.618 0.319 22.010", "Cu 5.938 2.605 22.010", "Au 1.977 0.319 22.010"]}}, "energy_at_the_straight_path's_end_mJ_per_m2": {"r2SCAN": 170, "PBEsol": 168, "RPBE": 138, "LDA": 184}, "perfect_crystal_r2SCAN": {"space_group": "Pm-3m (221)", "unstrained_cell_to_which_the_indices_refer": {"a_ang": 3.734, "b_ang": 3.734, "c_ang": 3.734, "alpha": 90.0, "beta": 90.0, "gamma": 90.0}, "bulk_modulus_at_fixed_shape_and_sites_GPa": 161, "stress_xx_yy_zz_GPa_tension_positive": [-3.9, -3.9, -8.8], "atoms": [{"element": "Cu", "neighbours_ang": "2 Au at 2.588, 4 Cu at 2.588, 2 Au at 2.640, 4 Cu at 2.640", "bader_charge_e": 0.19}, {"element": "Au", "neighbours_ang": "6 Cu at 2.588, 6 Cu at 2.640", "bader_charge_e": -0.57}]}, "run_times": ["r²SCAN relaxation of the perfect crystal, in the DFT code (4 atoms): 24 s on 8 vCPUs (AMD EPYC).", "a search of paths of slip on the learned potential PET-MAD (24 atoms): 31 s on 16 vCPUs (AMD EPYC).", "r²SCAN single points of the perfect crystal, in the DFT code (44 atoms): 549 s on 8 vCPUs (Intel Xeon).", "r²SCAN relaxations and single points along a slip, in the DFT code, 23 runs (44 atoms): 383 to 2,390 s each on 16 vCPUs (AMD EPYC, AMD EPYC 9755, Intel Xeon, Intel Xeon 6975P-C, Intel Xeon Platinum 8488C).", "PBEsol search for the perfect crystal's volume, in the DFT code (4 atoms): 5 s on 8 vCPUs (AMD EPYC).", "PBEsol single points on r²SCAN's structures, in the DFT code (44 atoms): 466 s on 16 vCPUs (AMD EPYC).", "RPBE search for the perfect crystal's volume, in the DFT code (4 atoms): 9 s on 8 vCPUs (AMD EPYC).", "RPBE single points on r²SCAN's structures, in the DFT code (44 atoms): 778 s on 16 vCPUs (Intel Xeon 6975P-C).", "LDA search for the perfect crystal's volume, in the DFT code (4 atoms): 6 s on 8 vCPUs (AMD EPYC).", "LDA single points on r²SCAN's structures, in the DFT code (44 atoms): 840 s on 16 vCPUs (AMD EPYC 9755)."]}